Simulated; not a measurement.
{"formula": "Fr2NaScAt6", "space_group": "Fm-3m", "property": "Bader charges", "method": {"name": "r²SCAN+rVV10, with Bader's analysis of the density", "program": "our DFT code", "known_error": "In our tests on over 100 crystals, our DFT code's and VASP's mean charges of an element differed by 0.01 e in the median, and by about 0.3 e at most, in perchlorates, where our DFT code's match a calculation with all the electrons."}, "notes": ["A Bader charge is not an oxidation state: in a salt it's usually smaller, and in an alloy it also counts how the atoms share the space.", "Our own script averages the atoms' charges, and gives any maximum of the density on a bond between two like atoms of a non-metal or metalloid to those atoms.", "The values leave out spin–orbit coupling.", "The remaining notes are on the crystal's structure and ground state.", "Nearly all the compounds of At and Fr from which the hull is built are copies of like elements' compounds, so a missing competing phase is likelier than usual.", "Spin–orbit coupling, left out unless a result names it, is strong in At. In our r²SCAN tests it raised four astatides' formation energies by 0.2 eV per At atom, lowered KAtF₄'s by as much, and narrowed the astatides' gaps by up to 0.9 eV.", "The gap in r²SCAN+rVV10 is typically 20 to 30% too narrow, by our tests.", "With spin–orbit coupling a gap in r²SCAN+rVV10 is usually too narrow, so it needn't be nearer the real one than the gap without."], "values": {"mean_charges_e": {"Fr": 0.83, "Na": 0.85, "Sc": 1.74, "At": -0.71}, "mean_basin_volumes_Å3": {"Fr": 47.9, "Na": 9.7, "Sc": 11.9, "At": 56.8}}, "structure": {"cell": {"a": 12.242}, "sites": [["Fr", "8c", 0.25, 0.25, 0.25], ["Na", "4a", 0, 0, 0], ["Sc", "4b", 0.5, 0.5, 0.5], ["At", "24e", 0.2578, 0, 0]], "relaxed_in": "r²SCAN+rVV10", "starting_structure": "a guess, made by putting other elements into another crystal's structure, with its cell estimated from like compounds, by learned potentials and a fit to DFT's volumes"}, "ground_state": {"method": "r²SCAN+rVV10", "program": "our DFT code", "energy_above_hull_meV_per_atom": 24, "magnetic_order": "none"}, "run_times": {"this_property": ["Our DFT code, r²SCAN+rVV10 single point with Bader charges (10 atoms, 5×5×5 k-mesh): 18 s on 4 vCPUs (AMD EPYC)."]}}